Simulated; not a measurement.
{"formula": "RaBi2O4", "space_group": "C2/m", "property": "band gap", "method": {"name": "HSE06, without phonons or spin–orbit coupling, but for the values that name the coupling", "program": "dft", "known_error": "In our tests on 56 compounds of Tl, Pb or Bi, HSE06 without spin–orbit coupling missed the measured gap by 0.5 eV on average, and was usually too wide."}, "notes": ["HSE06's band edges were sought on its k-mesh, at points where the ground state's bands lie at or near their edges, and where its own levels pointed to a narrower gap. So a place that symmetry doesn't fix is usually taken from those bands, and is only rough.", "The change that spin–orbit coupling makes to the gap is from HSE06 made self-consistent with it.", "In our tests on 16 gaps under 4 eV, HSE06 with the coupling was 0.2 eV narrower than measured on average, and it can be 1 eV narrower in an ionic crystal.", "Coordinates of k are in the reciprocal axes of the conventional cell.", "The remaining notes are on the crystal's structure and ground state.", "Nearly all the compounds of Ra from which the hull is built are copies of like elements' compounds, so a missing competing phase is likelier than usual."], "caution": "The crystal's structure or ground state is in some doubt; see the notes after the results.", "structure": {"cell": {"a": 19.815, "b": 4.47, "c": 6.186, "beta": 90.95}, "sites": [["Ra", "4i", 0.2309, 0, 0.2685], ["Bi", "4i", 0.0974, 0, 0.8204], ["Bi", "4i", 0.4316, 0, 0.7394], ["O", "4i", 0.0815, 0, 0.164], ["O", "4i", 0.1994, 0, 0.8396], ["O", "4i", 0.3405, 0, 0.5834], ["O", "4i", 0.404, 0, 0.0708]], "relaxed_in": "r²SCAN+rVV10", "starting_structure": "a guess, made by putting other elements into another crystal's structure, with its cell estimated from like compounds, by learned potentials and a fit to DFT's volumes"}, "values": {"band_gap_eV": 3.69, "gap_type": "indirect, but nearly direct", "valence_top_at": "near k = (0.03, 0.36, 0.49)", "conduction_bottom_at": "near k = (0.08, 0.32, −0.49)", "least_direct_gap_eV": 3.7, "least_direct_gap_at": "near k = (0.05, 0.34, −0.5)", "band_gap_with_spin_orbit_eV": 3.53, "least_direct_gap_with_spin_orbit_eV": 3.55}, "ground_state": {"method": "r²SCAN+rVV10", "program": "dft", "energy_above_hull_meV_per_atom": 0, "band_gap_eV": 3.02, "band_gap_with_spin_orbit_eV": 2.84, "magnetic_order": "none"}, "notes_on_the_results": {"notes": ["At their nearest, the two edges' k-points lie 0.06 Å⁻¹ apart.", "The remaining notes are on the crystal's structure and ground state.", "The crystal's relaxation moved far from the starting structure."]}, "run_times": {"this_property": ["HSE06 single point with band energies, 2 runs (14 atoms): 14 s (25 k-points, bands at 10 k-points) and 22 s (15 k-points, bands at 5 k-points) on 16 vCPUs.", "HSE06+SOC single point with band energies (14 atoms, 15 k-points, bands at 5 k-points): 10 min on 32 vCPUs (Intel Xeon).", "Together these used 5.7 vCPU-hours."]}}